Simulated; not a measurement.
{"series": "The cleavage of polar orthorhombic crystals on (0 1 0)", "what_changes": "the crystal", "about": "These values are gathered from the members' own records, and the series may have further members that aren't given here. A pair of members is compared in the methods that have both. The methods disagree on it if two put it in opposite orders, each by more than any stated margin, and it's otherwise too close to tell if one is within that margin. Signs are counted likewise. A percentage is null where the mean size is within the margin. Agreement between methods doesn't show that they're right.", "quantities": [{"quantity": "the lowest relaxed work of separation, in J/m²", "methods_and_checks": ["The work of separation is the energy to part the crystal at a cut, per unit area, and so is the sum of the two new faces' energies. The rigid one moves the two sides apart with no atom relaxed, and the traction is its slope with the opening. r²SCAN relaxed a member in VASP 6.6.1 (a patched build), and any other functional is a single point on its structures, strained to its own lattice but for HSE06 and r²SCAN+rVV10. On the cases calculated so far, the main method missed its check against published measurements, most of them taken from abstracts or at second hand: Griffith's toughness was off by 31% (0.18 MPa√m) at the median of 37 measured planes of brittle crystals, and too low in 25, and the order was right in 92% of the pairs whose measurements differ by over 30%. The plane of lowest toughness was one that is seen to cleave most readily in 36 of 47 crystals."], "members": [{"member": "ZrO2", "note": "HSE06 wasn't run in the wider cell. ", "r2SCAN": 3.39, "PBEsol": 3.18, "r2SCAN+rVV10": 3.91}, {"member": "HfO2", "note": "HSE06 wasn't run in the wider cell.", "r2SCAN": 3.79, "PBEsol": 3.55, "r2SCAN+rVV10": 4.35}], "agreement": {"margin": 0.03, "all methods": {"on_each_member's_sign": {"agree": 2, "disagree": 0}, "on_each_pair's_order": {"agree": 1, "disagree": 0}}, "PBEsol against r2SCAN": {"on_each_member's_sign": {"agree": 2, "disagree": 0}, "on_each_pair's_order": {"agree": 1, "disagree": 0}, "mean_difference": -0.225, "mean_absolute_difference_as_percent_of_the_mean_size": 6.3, "mean_absolute_difference_in_changes_between_members_as_percent_of_their_mean_size": 7.5}, "r2SCAN+rVV10 against r2SCAN": {"on_each_member's_sign": {"agree": 2, "disagree": 0}, "on_each_pair's_order": {"agree": 1, "disagree": 0}, "mean_difference": 0.54, "mean_absolute_difference_as_percent_of_the_mean_size": 15.0, "mean_absolute_difference_in_changes_between_members_as_percent_of_their_mean_size": 10.0}}}, {"quantity": "the rigid work of separation, in J/m²", "methods_and_checks": ["The work of separation is the energy to part the crystal at a cut, per unit area, and so is the sum of the two new faces' energies. The rigid one moves the two sides apart with no atom relaxed, and the traction is its slope with the opening. r²SCAN relaxed a member in VASP 6.6.1 (a patched build), and any other functional is a single point on its structures, strained to its own lattice but for HSE06 and r²SCAN+rVV10. On the cases calculated so far, the main method missed its check against published measurements, most of them taken from abstracts or at second hand: Griffith's toughness was off by 31% (0.18 MPa√m) at the median of 37 measured planes of brittle crystals, and too low in 25, and the order was right in 92% of the pairs whose measurements differ by over 30%. The plane of lowest toughness was one that is seen to cleave most readily in 36 of 47 crystals."], "members": [{"member": "ZrO2", "note": "HSE06 wasn't run in the wider cell. ", "r2SCAN": 5.48, "PBEsol": 5.16, "r2SCAN+rVV10": 5.93}, {"member": "HfO2", "note": "HSE06 wasn't run in the wider cell.", "r2SCAN": 5.86, "PBEsol": 5.48, "r2SCAN+rVV10": 6.35}], "agreement": {"margin": 0.03, "all methods": {"on_each_member's_sign": {"agree": 2, "disagree": 0}, "on_each_pair's_order": {"agree": 1, "disagree": 0}}, "PBEsol against r2SCAN": {"on_each_member's_sign": {"agree": 2, "disagree": 0}, "on_each_pair's_order": {"agree": 1, "disagree": 0}, "mean_difference": -0.35, "mean_absolute_difference_as_percent_of_the_mean_size": 6.2, "mean_absolute_difference_in_changes_between_members_as_percent_of_their_mean_size": 15.8}, "r2SCAN+rVV10 against r2SCAN": {"on_each_member's_sign": {"agree": 2, "disagree": 0}, "on_each_pair's_order": {"agree": 1, "disagree": 0}, "mean_difference": 0.47, "mean_absolute_difference_as_percent_of_the_mean_size": 8.3, "mean_absolute_difference_in_changes_between_members_as_percent_of_their_mean_size": 10.5}}}, {"quantity": "the peak of the rigid traction, in GPa", "methods_and_checks": ["The work of separation is the energy to part the crystal at a cut, per unit area, and so is the sum of the two new faces' energies. The rigid one moves the two sides apart with no atom relaxed, and the traction is its slope with the opening. r²SCAN relaxed a member in VASP 6.6.1 (a patched build), and any other functional is a single point on its structures, strained to its own lattice but for HSE06 and r²SCAN+rVV10. On the cases calculated so far, the main method missed its check against published measurements, most of them taken from abstracts or at second hand: Griffith's toughness was off by 31% (0.18 MPa√m) at the median of 37 measured planes of brittle crystals, and too low in 25, and the order was right in 92% of the pairs whose measurements differ by over 30%. The plane of lowest toughness was one that is seen to cleave most readily in 36 of 47 crystals."], "members": [{"member": "ZrO2", "note": "HSE06 wasn't run in the wider cell. ", "r2SCAN": 42.7, "PBEsol": 41.6, "r2SCAN+rVV10": 44.1}, {"member": "HfO2", "note": "HSE06 wasn't run in the wider cell.", "r2SCAN": 46.7, "PBEsol": 44.8, "r2SCAN+rVV10": 48.3}], "agreement": {"margin": 0.3, "all methods": {"on_each_member's_sign": {"agree": 2, "disagree": 0}, "on_each_pair's_order": {"agree": 1, "disagree": 0}}, "PBEsol against r2SCAN": {"on_each_member's_sign": {"agree": 2, "disagree": 0}, "on_each_pair's_order": {"agree": 1, "disagree": 0}, "mean_difference": -1.5, "mean_absolute_difference_as_percent_of_the_mean_size": 3.4, "mean_absolute_difference_in_changes_between_members_as_percent_of_their_mean_size": 20.0}, "r2SCAN+rVV10 against r2SCAN": {"on_each_member's_sign": {"agree": 2, "disagree": 0}, "on_each_pair's_order": {"agree": 1, "disagree": 0}, "mean_difference": 1.5, "mean_absolute_difference_as_percent_of_the_mean_size": 3.4, "mean_absolute_difference_in_changes_between_members_as_percent_of_their_mean_size": 5.0}}}, {"quantity": "Griffith's toughness at its least, in MPa√m", "methods_and_checks": ["The work of separation is the energy to part the crystal at a cut, per unit area, and so is the sum of the two new faces' energies. The rigid one moves the two sides apart with no atom relaxed, and the traction is its slope with the opening. r²SCAN relaxed a member in VASP 6.6.1 (a patched build), and any other functional is a single point on its structures, strained to its own lattice but for HSE06 and r²SCAN+rVV10. On the cases calculated so far, the main method missed its check against published measurements, most of them taken from abstracts or at second hand: Griffith's toughness was off by 31% (0.18 MPa√m) at the median of 37 measured planes of brittle crystals, and too low in 25, and the order was right in 92% of the pairs whose measurements differ by over 30%. The plane of lowest toughness was one that is seen to cleave most readily in 36 of 47 crystals."], "members": [{"member": "ZrO2", "note": "HSE06 wasn't run in the wider cell. ", "r2SCAN": 1.01}, {"member": "HfO2", "note": "HSE06 wasn't run in the wider cell.", "r2SCAN": 1.13}]}]}